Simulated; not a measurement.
{"formula": "Sr5Sb4", "space_group": "Cmce", "property": "Bader charges", "method": {"name": "r²SCAN+rVV10, with Bader's analysis of the density", "program": "our DFT code", "known_error": "In our tests on over 100 crystals, our DFT code's and VASP's mean charges of an element differed by 0.01 e in the median, and by about 0.3 e at most, in perchlorates, where our DFT code's match a calculation with all the electrons."}, "notes": ["Sites are numbered by element in the order of the structure's list, and are given only where an element's atoms differ by 0.05 e or more.", "A Bader charge is not an oxidation state: in a salt it's usually smaller, and in an alloy it also counts how the atoms share the space.", "Our own script averages the atoms' charges, and gives any maximum of the density on a bond between two like atoms of a non-metal or metalloid to those atoms.", "The values leave out spin–orbit coupling."], "caution": "The crystal's structure or ground state is in some doubt; see the notes after the results.", "values": {"mean_charges_e": {"Sr": 1.38, "Sb": -1.73}, "charges_of_unlike_sites_e": {"Sb1": -2.02, "Sb2": -1.44}, "mean_basin_volumes_Å3": {"Sr": 21.7, "Sb": 52.1}}, "structure": {"cell": {"a": 17.02, "b": 8.624, "c": 8.646}, "sites": [["Sr", "4a", 0, 0, 0], ["Sr", "16g", 0.1462, 0.1689, 0.3351], ["Sb", "8d", 0.1981, 0, 0], ["Sb", "8f", 0, 0.1181, 0.6183]], "relaxed_in": "r²SCAN+rVV10", "starting_structure": "a guess, made by putting other elements into another crystal's structure, and relaxing or resizing it with learned potentials"}, "ground_state": {"method": "r²SCAN+rVV10", "program": "our DFT code", "energy_above_hull_meV_per_atom": 0, "magnetic_order": "none"}, "notes_on_the_results": {"notes": ["The remaining notes are on the crystal's structure and ground state.", "In r²SCAN+rVV10, a gap as narrow as this crystal's is often half the real one, or less."]}, "run_times": {"this_property": ["Our DFT code, r²SCAN+rVV10 single point with Bader charges (18 atoms, 72 k-points): 23 s on 16 vCPUs (AMD EPYC)."]}}